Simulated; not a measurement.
{"formula": "Ba3Sr2Ti5O15", "space_group": "C2/m", "property": "relaxed structure and ground state", "method": {"name": "vdW-DF3-opt2", "program": "VASP 6.6.1", "in_general": "The crystal is relaxed with density functional theory in VASP, a plane-wave PAW code, using vdW-DF3-opt2, a nonlocal van der Waals functional, with spin. DFT starts from a learned potential's guess (PET-MAD or PET-OMat) where that lies near the starting structure, and from the starting structure too where the guess goes far. A few collinear magnetic orders are tried wherever a moment survives, and the relaxation keeps the starting symmetry unless such an order lowers it. All this is at 0 K, for perfectly ordered crystals, without zero-point energy, spin–orbit coupling or a Hubbard U. VASP gives the energies, forces and stresses, and our own optimiser moves the atoms and the cell, with the stress corrected for the finite cutoff.", "caveats": ["The real crystal has Ba and Sr at random. This is an ordered model of it, in a supercell of five formula units, which isn't cubic."]}, "structure": {"cell": {"a": 16.777, "b": 5.598, "c": 6.855, "beta": 105.8}, "sites": [["Ba", "2a", 0, 0, 0], ["Ba", "4i", 0.4001, 0, 0.6014], ["Sr", "4i", 0.1998, 0, 0.8005], ["Ti", "2c", 0, 0, 0.5], ["Ti", "4i", 0.201, 0, 0.2998], ["Ti", "4i", 0.398, 0, 0.0996], ["O", "2b", 0, 0.5, 0], ["O", "4f", 0.25, 0.25, 0.5], ["O", "4i", 0.1005, 0, 0.3996], ["O", "4i", 0.2994, 0, 0.199], ["O", "8j", 0.0522, 0.2476, 0.7003], ["O", "8j", 0.1532, 0.2503, 0.0973]], "relaxed_in": "vdW-DF3-opt2", "starting_structure": "a guess, made by putting Sr on some of the Ba sites of a supercell of BaTiO3", "before_relaxation": {"space_group": "C2/m", "cell": {"a": 16.793, "b": 5.598, "c": 6.856, "beta": 105.79}, "sites": [["Ba", "2a", 0, 0, 0], ["Ba", "4i", 0.4, 0, 0.6], ["Sr", "4i", 0.2, 0, 0.8], ["Ti", "2c", 0, 0, 0.5], ["Ti", "4i", 0.2, 0, 0.3], ["Ti", "4i", 0.4, 0, 0.1], ["O", "2b", 0, 0.5, 0], ["O", "4f", 0.25, 0.25, 0.5], ["O", "4i", 0.1, 0, 0.4], ["O", "4i", 0.3, 0, 0.2], ["O", "8j", 0.05, 0.25, 0.7], ["O", "8j", 0.15, 0.25, 0.1]]}}, "values": {"volume_Å3_per_atom": 12.39, "density_g_per_cm3": 5.72, "formation_energy_eV_per_atom": -3.386, "band_gap_eV": 1.82, "least_direct_gap_eV": 1.93, "magnetic_order": "none"}, "notes_on_the_results": {"notes": ["Relaxed Ba₃Sr₂Ti₅O₁₅: space group C2/m, 25 atoms in the primitive cell, 12.39 Å³ per atom, 5.72 g/cm³", "Neighbours: Ba1 and Ba2 have 12 O at 2.79 to 2.84 Å [BaO₁₂ cuboctahedron]. Sr has 12 O at 2.75 to 2.80 Å [SrO₁₂ cuboctahedron]. Ti1, Ti2 and Ti3 have 6 O at 1.95 to 2.01 Å [TiO₆ octahedron]. O1 has 2 Ti at 2.01 Å (180° apart) and 4 Ba (2 at 2.79 and 2 at 2.80 Å). O2 and O6 have 2 Ti at 1.97 to 1.98 Å (178 to 180° apart), 2 Ba at 2.80 to 2.84 Å and 2 Sr at 2.75 to 2.80 Å. O3 and O5 have 2 Ti at 1.98 to 1.99 Å (179 to 180° apart), 3 Ba at 2.80 to 2.83 Å and 1 Sr at 2.76 to 2.80 Å. O4 has 2 Ti at 1.95 Å (180° apart), 3 Sr (1 at 2.79 and 2 at 2.80 Å) and 1 Ba at 2.82 Å. The shortest Sr–Ti distance is 3.40 Å, Ba–Ti 3.42 Å, Ti–Ti 3.91 Å, Ba–Sr 3.95 Å, Ba–Ba 3.95 Å and Sr–Sr 3.96 Å.", "Formation energy: −3.386 eV per atom, from bcc Ba (space group Im-3m), fcc Sr (space group Fm-3m), ω-Ti (space group P6/mmm; vdW-DF3-opt2 puts this form 12 meV per atom lower than hcp Ti) and O₂ molecules.", "Magnetism: no moments survive from a start with parallel spins.", "Band gap (vdW-DF3-opt2): 1.82 eV, indirect, from the zone-boundary point k = (1, 0, −0.5) to Γ. The least direct gap is 1.93 eV, at a point near k = (0.1, 0.06, 0.11). Here k is in the reciprocal axes of the conventional cell."]}, "run_times": {"this_calculation": ["The learned potential PET-MAD, first guess at the structure, which DFT may not use (25 atoms): 16 s on 4 vCPUs (AMD EPYC).", "VASP, vdW-DF3-opt2 single point, 2 runs (25 atoms): 2.5 min (16 k-points, spin-polarised, light settings) and 3.9 min (72 k-points) on 32 vCPUs.", "The learned potential PET-OMat, finite-difference Hessian to precondition DFT's relaxation (25 atoms): 12 s on 4 vCPUs (Intel Xeon).", "VASP, vdW-DF3-opt2 relaxation (25 atoms, 16 k-points, 3 steps): 3.6 min on 32 vCPUs (AMD EPYC).", "VASP, vdW-DF3-opt2 single point with band energies (25 atoms, 36 k-points, bands at 202 k-points): 16 min on 32 vCPUs (AMD EPYC).", "Together these used 14 vCPU-hours."]}}